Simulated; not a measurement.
{"material": "P-31m BaSb₂O₆(10-12) on Cmce Bi₂TeO₆(010)", "family": "junctions of semiconductors and insulators", "design": {"substrate": "Bi2TeO6", "film": "BaSb2O6", "fit": 1}, "method": "One abrupt interface between two stoichiometric slabs in vacuum, at 0 K, with the film strained to the substrate. Indices are on the axes of each space group's standard setting. Each crystal was relaxed beforehand in r²SCAN+rVV10 in VASP. The learned potential PET-MAD ranked its faces and endings, and with D3 chose the arrangement, and but for magnetic metals and some other magnets set the film's thinning and inner displacements and each slab's far face, which DFT holds as they are. r²SCAN+rVV10 in our DFT code (PAW, 480 eV, dipole correction) relaxed up to 6 Å on each side of the interface, and the same atoms of each slab alone, for up to three pairs of endings. The values are those of the pair with the highest work of separation less the cost of its two cuts, which is the potential's less what the bare slabs gain in DFT. Band edges are those of the unstrained bulk crystals in HSE06, plus any spin–orbit shift from r²SCAN in VASP, lined up by the atoms' potentials in each slab's middle, and followed to the interface along any field there.", "check_against_measurements": {"summary": "The valence offsets were compared with published measurements on 103 pairs, whatever face was measured, and the conduction offsets on 40, many of them derived from measured gaps. They were 0.91 and 0.93 eV off (root mean square). Half of the valence offsets were within 0.38 eV, but 19 missed by over 1 eV, and the worst by 3.9 eV. Sorted afterwards, those with a face that is said to be made neutral by a partly filled plane, or with a warning of a field, did no better than predicting no change, and those with a gap of over 6 eV were about 1.2 eV off. The work and the dipole are unchecked. About a fifth of the library was added after this comparison: most of its magnets, ordered alloys and semimetals, every crystal of over 24 atoms, and those with Pr, Nd or a noble gas.", "properties": {"valence offset": {"bar": "missed, with a mean error in a change of 0.92 eV, against a bar of 0.35 and 1.76 for predicting no change", "least_change_taken_as_resolved": "0.95 eV"}, "conduction offset": {"bar": "missed, with a mean error in a change of 0.70 eV, against a bar of 0.35 and 1.42 for predicting no change", "least_change_taken_as_resolved": "0.95 eV"}}}, "known_limit": "Our DFT code often warns that a k-mesh, which is shifted off Γ, lacks the crystal's symmetry. For 107 bulk crystals with that warning, the HSE06 gaps were within 0.1 eV of VASP's. Its effect on the slabs is untested.", "warnings": ["Nothing tests how far the two crystals would react in time, or whether this interface could be grown. Other faces, endings or oxygen contents can give very different values."], "caution": "Some of these results are doubtful; see the notes after them.", "substrate": {"formula": "Bi2TeO6", "space_group": "Cmce", "lattice_lengths_A": [5.362, 16.491, 5.373], "face": "(010)", "cells_in_the_ending": 1, "outer_planes_before_relaxing": "O₂, Bi₂ at 1.3 Å, O₂ at 2.3 Å (the cut goes through a plane of O₄, and leaves it partly filled, with O₂)", "on_the_relaxed_bare_face": "each element's outermost atom lies at a depth of 0.0 Å for O, 1.0 Å for Bi and 4.1 Å for Te", "hse06_gap_eV": 2.97, "r2scan_rvv10_gap_without_spin_orbit_coupling_eV": 2.15, "spin_orbit_coupling_included": true, "bare_ionisation_energy_eV": 8.17, "bare_electron_affinity_eV": 5.21}, "film": {"formula": "BaSb2O6", "space_group": "P-31m", "lattice_lengths_A": [5.313, 5.313, 5.758], "face": "(10-12)", "cells_in_the_ending": 1, "outer_planes_before_relaxing": "SbO, O at 0.4 Å, BaO₂ at 1.0 Å, SbO at 1.6 Å", "on_the_relaxed_bare_face": "each element's outermost atom lies at a depth of 0.0 Å for O, 0.8 Å for Sb and 1.3 Å for Ba", "note": "The lattice lengths are the unstrained crystal's, and the bare levels the strained film's.", "hse06_gap_eV": 4.87, "r2scan_rvv10_gap_without_spin_orbit_coupling_eV": 3.77, "spin_orbit_coupling_included": true, "bare_ionisation_energy_eV": 8.64, "bare_electron_affinity_eV": 3.77}, "fit": "1 cell of BaSb₂O₆(10-12) on 2 of Bi₂TeO₆(010), with [1-210] along [100], in 57.6 Å² and 180 atoms; the film is strained by +0.9% and −1.0% in the plane and +0.3% along its normal", "values": {"valence_offset_eV": -0.84, "conduction_offset_eV": 1.06, "work_of_separation_J_per_m2": 1.5, "shortest_distance_across_A": 2.04, "interface_dipole_eV": -0.37, "alignment": "straddling (type I), with the lower conduction edge in Bi₂TeO₆ and the higher valence edge in Bi₂TeO₆"}, "standard_errors": {}, "definitions": {"valence_offset_eV": "The film's valence edge less the substrate's.", "conduction_offset_eV": "The film's conduction edge less the substrate's.", "work_of_separation_J_per_m2": "The energy to part the interface into two relaxed slabs, with the film still strained.", "shortest_distance_across_A": "The shortest distance between an atom of the substrate and one of the film.", "interface_dipole_eV": "How far joining raises the film's levels against the substrate's, from where a common vacuum level puts them."}, "search": ["the learned potential PET-MAD, with D3's dispersion, relaxed 32 placings, and has a work of separation of 1.47 J/m² for this one", "Bi₂TeO₆ ends, before relaxing and in one cell of its face, in O₂, Bi₂ at 1.3 Å, O₂ at 2.3 Å (the cut goes through a plane of O₄, and leaves it partly filled, with O₂)", "BaSb₂O₆ ends, before relaxing and in one cell of its face, in SbO, O at 0.4 Å, BaO₂ at 1.0 Å, SbO at 1.6 Å"], "other_endings": [], "bonding": "shortest distance across 2.04 Å (Sb–O, the film's atom first); contacts within 1.17 times their covalent radii and 0.7 Å of both atoms' shortest: Sb–O 3.5 per nm² at 2.04–2.08 Å, O–Bi 3.5 per nm² at 2.16–2.28 Å, Ba–O 3.5 per nm² at 2.69–2.84 Å", "structure": {"cell_A": [[5.362, 0.0, 0.0], [0.0, 10.747, 0.0], [0.0, 0.0, 60.48]], "symbols": "O O Bi Bi O O O O Te Te O O O O Bi Bi O O O O Bi Bi O O O O Te Te O O O O Bi Bi O O O O Bi Bi O O O O Te Te O O O O Bi Bi O O O O Bi Bi O O O O Te Te O O O O Bi Bi O O O O Bi Bi O O O O Te Te O O O O Bi Bi O O O O Bi Bi O O O O Te Te O O O O Bi Bi O O O Sb O O Ba O O Sb O O Sb O O Ba O O Sb O O Sb O O Ba O O Sb O O Sb O O Ba O O Sb O O Sb O O Ba O O Sb O O Sb O O Ba O O Sb O O Sb O O Ba O O Sb O O Sb O O Ba O O Sb O", "substrate_atoms": 108, "positions_from_the_learned_potential_A": [[3.95, 1.72, 7.64], [1.27, 0.97, 7.64], [2.91, 0.31, 8.69], [0.22, 2.38, 8.69], [2.53, 2.12, 9.96], [5.21, 0.56, 9.96], [4.23, 3.77, 11.28], [1.54, 4.29, 11.28], [2.64, 2.68, 11.77], [5.32, 0.0, 11.77], [1.06, 1.59, 12.23], [3.74, 1.1, 12.24], [2.68, 3.08, 13.61], [5.36, 4.98, 13.61], [2.68, 5.32, 14.62], [5.36, 2.74, 14.62], [1.34, 4.03, 15.89], [4.02, 4.03, 15.89], [1.34, 1.34, 15.93], [4.02, 1.34, 15.93], [0.0, 0.05, 17.19], [2.68, 2.63, 17.19], [5.36, 2.29, 18.21], [2.68, 0.39, 18.21], [1.34, 4.03, 19.59], [4.02, 4.03, 19.59], [5.36, 2.69, 20.03], [2.68, 0.0, 20.03], [4.02, 1.34, 20.47], [1.34, 1.34, 20.47], [5.36, 3.08, 21.85], [2.68, 4.98, 21.85], [5.36, 5.32, 22.87], [2.68, 2.74, 22.87], [4.02, 4.03, 24.13], [1.34, 4.03, 24.13], [4.02, 1.34, 24.17], [1.34, 1.34, 24.17], [2.68, 0.05, 25.44], [0.0, 2.63, 25.44], [2.68, 2.29, 26.45], [5.36, 0.39, 26.45], [3.72, 4.3, 27.89], [1.08, 3.79, 27.89], [2.66, 2.68, 28.3], [5.33, 10.74, 28.28], [1.58, 1.05, 28.76], [4.24, 1.58, 28.75], [2.62, 3.1, 30.17], [5.21, 4.9, 30.12], [2.93, 5.1, 31.01], [0.09, 3.06, 32.31], [1.69, 4.27, 32.54], [4.26, 4.74, 32.64], [3.95, 7.09, 7.64], [1.27, 6.35, 7.64], [2.91, 5.68, 8.69], [0.22, 7.75, 8.69], [2.53, 7.49, 9.96], [5.21, 5.94, 9.96], [4.23, 9.15, 11.28], [1.54, 9.66, 11.28], [2.64, 8.05, 11.77], [5.32, 5.38, 11.77], [1.06, 6.96, 12.23], [3.74, 6.47, 12.24], [2.68, 8.45, 13.61], [5.36, 10.35, 13.61], [2.68, 10.69, 14.62], [5.36, 8.11, 14.62], [1.34, 9.4, 15.89], [4.02, 9.4, 15.89], [1.34, 6.72, 15.93], [4.02, 6.72, 15.93], [0.0, 5.43, 17.19], [2.68, 8.01, 17.19], [5.36, 7.67, 18.21], [2.68, 5.77, 18.21], [1.34, 9.4, 19.59], [4.02, 9.4, 19.59], [5.36, 8.06, 20.03], [2.68, 5.37, 20.03], [4.02, 6.72, 20.47], [1.34, 6.72, 20.47], [5.36, 8.45, 21.85], [2.68, 10.35, 21.85], [5.36, 10.69, 22.87], [2.68, 8.11, 22.87], [4.02, 9.4, 24.13], [1.34, 9.4, 24.13], [4.02, 6.72, 24.17], [1.34, 6.72, 24.17], [2.68, 5.43, 25.44], [0.0, 8.01, 25.44], [2.68, 7.67, 26.45], [5.36, 5.77, 26.45], [3.71, 9.68, 27.86], [1.05, 9.16, 27.81], [2.64, 8.08, 28.28], [5.32, 5.38, 28.31], [1.54, 6.5, 28.77], [4.2, 7.01, 28.77], [2.47, 8.68, 30.08], [5.2, 10.22, 30.09], [3.03, 10.67, 30.94], [0.39, 8.25, 31.56], [1.38, 10.0, 32.27], [3.91, 9.19, 32.27], [4.48, 5.26, 52.6], [4.97, 7.06, 52.05], [0.67, 8.36, 52.84], [1.36, 3.46, 51.8], [5.07, 10.6, 51.55], [3.63, 8.12, 51.29], [4.08, 2.5, 51.23], [5.11, 4.21, 50.96], [0.41, 6.12, 50.54], [1.81, 0.99, 50.27], [2.41, 2.93, 50.2], [3.46, 4.61, 49.9], [4.09, 10.37, 49.24], [2.5, 6.99, 49.19], [0.76, 3.65, 49.31], [1.37, 9.45, 48.7], [2.42, 0.39, 48.44], [3.04, 2.27, 48.39], [4.49, 7.97, 47.73], [5.11, 9.86, 47.6], [0.78, 0.8, 47.37], [1.38, 6.47, 46.81], [5.1, 3.19, 46.8], [3.46, 10.65, 46.79], [4.07, 5.58, 46.23], [5.1, 7.27, 45.98], [0.36, 9.16, 45.85], [1.8, 4.1, 45.3], [2.42, 5.99, 45.17], [3.46, 7.68, 44.92], [4.06, 2.61, 44.36], [2.42, 10.07, 44.35], [0.78, 6.79, 44.34], [1.39, 1.72, 43.78], [2.42, 3.41, 43.53], [3.04, 5.3, 43.4], [4.48, 0.24, 42.85], [5.1, 2.13, 42.72], [0.78, 3.82, 42.47], [1.38, 9.5, 41.91], [5.1, 6.21, 41.9], [3.46, 2.93, 41.89], [4.07, 8.6, 41.33], [5.1, 10.29, 41.08], [0.36, 1.44, 40.96], [1.8, 7.12, 40.4], [2.42, 9.02, 40.27], [3.46, 10.7, 40.02], [4.06, 5.64, 39.46], [2.42, 2.35, 39.45], [0.78, 9.81, 39.45], [1.39, 4.74, 38.91], [2.43, 6.43, 38.64], [3.05, 8.32, 38.52], [4.48, 3.25, 37.94], [5.11, 5.14, 37.83], [0.8, 6.83, 37.56], [1.3, 1.78, 36.84], [5.05, 9.23, 36.91], [3.47, 5.93, 37.04], [3.96, 0.91, 36.36], [5.01, 2.59, 36.12], [0.32, 4.48, 36.03], [1.58, 10.23, 35.27], [2.36, 1.32, 35.2], [3.36, 3.05, 35.09], [3.69, 8.29, 34.94], [2.53, 5.63, 34.67], [0.66, 2.22, 34.39], [1.48, 7.7, 33.35], [2.59, 9.3, 33.8], [3.2, 0.56, 33.59]], "relaxed_positions_A": [[3.95, 1.72, 7.64], [1.27, 0.97, 7.64], [2.91, 0.31, 8.69], [0.22, 2.38, 8.69], [2.53, 2.12, 9.96], [5.21, 0.56, 9.96], [4.23, 3.77, 11.28], [1.54, 4.29, 11.28], [2.64, 2.68, 11.77], [5.32, 0.0, 11.77], [1.06, 1.59, 12.23], [3.74, 1.1, 12.24], [2.68, 3.08, 13.61], [5.36, 4.98, 13.61], [2.68, 5.32, 14.62], [5.36, 2.74, 14.62], [1.34, 4.03, 15.89], [4.02, 4.03, 15.89], [1.34, 1.34, 15.93], [4.02, 1.34, 15.93], [0.0, 0.05, 17.19], [2.68, 2.63, 17.19], [5.36, 2.29, 18.21], [2.68, 0.39, 18.21], [1.34, 4.03, 19.59], [4.02, 4.03, 19.59], [5.36, 2.69, 20.03], [2.68, 0.0, 20.03], [4.02, 1.34, 20.47], [1.34, 1.34, 20.47], [5.36, 3.08, 21.85], [2.68, 4.98, 21.85], [5.36, 5.32, 22.87], [2.68, 2.74, 22.87], [4.02, 4.03, 24.13], [1.34, 4.03, 24.13], [4.02, 1.34, 24.17], [1.34, 1.34, 24.17], [2.68, 0.05, 25.44], [0.0, 2.63, 25.44], [2.68, 2.29, 26.45], [5.36, 0.39, 26.45], [3.73, 4.28, 27.88], [1.1, 3.8, 27.88], [2.66, 2.68, 28.29], [5.34, 10.74, 28.27], [1.58, 1.05, 28.73], [4.23, 1.57, 28.72], [2.62, 3.08, 30.15], [5.22, 4.91, 30.1], [2.93, 5.06, 30.99], [0.1, 3.01, 32.3], [1.68, 4.24, 32.51], [4.26, 4.67, 32.61], [3.95, 7.09, 7.64], [1.27, 6.35, 7.64], [2.91, 5.68, 8.69], [0.22, 7.75, 8.69], [2.53, 7.49, 9.96], [5.21, 5.94, 9.96], [4.23, 9.15, 11.28], [1.54, 9.66, 11.28], [2.64, 8.05, 11.77], [5.32, 5.38, 11.77], [1.06, 6.96, 12.23], [3.74, 6.47, 12.24], [2.68, 8.45, 13.61], [5.36, 10.35, 13.61], [2.68, 10.69, 14.62], [5.36, 8.11, 14.62], [1.34, 9.4, 15.89], [4.02, 9.4, 15.89], [1.34, 6.72, 15.93], [4.02, 6.72, 15.93], [0.0, 5.43, 17.19], [2.68, 8.01, 17.19], [5.36, 7.67, 18.21], [2.68, 5.77, 18.21], [1.34, 9.4, 19.59], [4.02, 9.4, 19.59], [5.36, 8.06, 20.03], [2.68, 5.37, 20.03], [4.02, 6.72, 20.47], [1.34, 6.72, 20.47], [5.36, 8.45, 21.85], [2.68, 10.35, 21.85], [5.36, 10.69, 22.87], [2.68, 8.11, 22.87], [4.02, 9.4, 24.13], [1.34, 9.4, 24.13], [4.02, 6.72, 24.17], [1.34, 6.72, 24.17], [2.68, 5.43, 25.44], [0.0, 8.01, 25.44], [2.68, 7.67, 26.45], [5.36, 5.77, 26.45], [3.73, 9.66, 27.84], [1.07, 9.17, 27.8], [2.64, 8.08, 28.27], [5.33, 5.38, 28.3], [1.53, 6.51, 28.73], [4.2, 7.0, 28.74], [2.48, 8.67, 30.06], [5.2, 10.22, 30.06], [3.05, 10.67, 30.94], [0.4, 8.23, 31.54], [1.39, 9.98, 32.24], [3.93, 9.18, 32.25], [4.49, 5.24, 52.56], [4.98, 7.04, 52.02], [0.68, 8.33, 52.81], [1.38, 3.43, 51.76], [5.09, 10.58, 51.51], [3.65, 8.1, 51.25], [4.09, 2.47, 51.19], [5.12, 4.18, 50.92], [0.42, 6.09, 50.51], [1.82, 0.97, 50.24], [2.42, 2.9, 50.16], [3.47, 4.58, 49.87], [4.1, 10.34, 49.2], [2.51, 6.96, 49.16], [0.77, 3.63, 49.27], [1.39, 9.42, 48.67], [2.43, 0.37, 48.41], [3.05, 2.24, 48.35], [4.5, 7.95, 47.7], [5.12, 9.83, 47.57], [0.79, 0.77, 47.33], [1.4, 6.45, 46.77], [5.12, 3.16, 46.76], [3.47, 10.62, 46.75], [4.08, 5.55, 46.19], [5.12, 7.24, 45.94], [0.37, 9.14, 45.82], [1.82, 4.07, 45.26], [2.43, 5.97, 45.13], [3.47, 7.66, 44.88], [4.08, 2.59, 44.32], [2.43, 10.05, 44.31], [0.79, 6.76, 44.3], [1.4, 1.69, 43.75], [2.44, 3.38, 43.49], [3.05, 5.28, 43.37], [4.5, 0.21, 42.81], [5.11, 2.11, 42.69], [0.79, 3.79, 42.44], [1.4, 9.47, 41.87], [5.12, 6.19, 41.87], [3.47, 2.9, 41.86], [4.08, 8.58, 41.3], [5.12, 10.27, 41.05], [0.37, 1.42, 40.92], [1.82, 7.1, 40.36], [2.43, 8.99, 40.24], [3.47, 10.68, 39.99], [4.08, 5.61, 39.43], [2.43, 2.32, 39.42], [0.79, 9.79, 39.41], [1.4, 4.72, 38.86], [2.44, 6.41, 38.61], [3.05, 8.3, 38.48], [4.49, 3.23, 37.9], [5.12, 5.12, 37.8], [0.81, 6.8, 37.52], [1.31, 1.76, 36.8], [5.07, 9.22, 36.9], [3.48, 5.91, 37.01], [3.97, 0.89, 36.32], [5.01, 2.58, 36.09], [0.32, 4.46, 35.99], [1.58, 10.22, 35.23], [2.37, 1.3, 35.17], [3.38, 3.02, 35.05], [3.69, 8.28, 34.92], [2.53, 5.61, 34.66], [0.67, 2.2, 34.35], [1.49, 7.69, 33.32], [2.6, 9.29, 33.78], [3.2, 0.55, 33.56]], "largest_force_eV_per_A": 0.038}, "notes_on_the_results": {"warnings": ["Bi₂TeO₆'s bare levels, and so the dipole, are those of its partly filled plane, and may be far from a real surface's. So may the line-up, where the crystals hardly bond.", "The joined cell has rearranged, moving an atom of Bi in Bi₂TeO₆ by 1.2 Å, and another search could end elsewhere."]}, "run_times": ["structure search with the learned potential PET-MAD and D3 (180 atoms): 1,021 s on 16 vCPUs (AMD EPYC).", "r²SCAN+rVV10 potentials and edges of a bulk crystal in our DFT code, 2 runs (9 to 18 atoms): 5 to 8 s each on 16 vCPUs (AMD EPYC).", "HSE06 band edges of a bulk crystal in our DFT code, 2 runs (9 to 18 atoms): 8 to 26 s each on 16 vCPUs (AMD EPYC, Intel Xeon).", "r²SCAN+rVV10 relaxation of a slab in our DFT code, 3 runs (72 to 180 atoms): 61 to 638 s each on 16 vCPUs (AMD EPYC).", "r²SCAN+rVV10 single point of a slab in our DFT code, 3 runs (72 to 180 atoms): 29 to 196 s each on 16 vCPUs (AMD EPYC, Intel Xeon)."]}